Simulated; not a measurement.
{"formula": "BaMnCm2S5", "space_group": "I4/mcm", "property": "orbital make-up of the electronic states", "method": {"name": "r²SCAN, with Löwdin's projections of the states", "program": "our DFT code", "known_error": "In our tests on 61 crystals, our DFT code and VASP agreed within 0.05 eV on a centre and 1 point on a share nine times in ten, but another choice of orbitals often changes a share by 10 to 60% of itself, and typically moves a centre by 0.1 eV, or by 0.3 for an early metal's d and 0.7 for a metal's p."}, "notes": ["Our DFT code projects the states on free atoms' orbitals, made orthogonal by Löwdin's method, and our own script averages over energy, so counts and shares are approximate.", "A shell's centre is the mean energy of the middle 80% of its filled states, over all its element's atoms, and its marks are the means around their 10% and 90% points. Its count includes its share of the bonds, so a formally empty shell has one too.", "Energies are from the valence-band top, and states are counted down to −12 eV, or −17 for Ba 5p, Cm 6d and S 3p. A shell may have gaps between its marks, so its centre is a mean and needn't be a level. Weight in a distant band can pull a mark far out, and the centre too.", "In reality the 5f states of Cm are much changed by spin–orbit coupling and by correlation, which are left out, so their figures are only a rough guide.", "The shares of the highest filled and the lowest empty state are means over any states that are degenerate with them. Those within 0.3 eV can differ, since a flatter band nearby can outweigh that state.", "The rest of the states lies in shells that aren't named, such as most elements' outer s, or in no orbital, as between the atoms. Most metals' empty p shells aren't projected on, so their neighbours' counts and shares take in part of that weight.", "The empty d shell of Ba is projected on for the shares, and not for the counts.", "The d shells of Ba and Cm are wide enough to take in part of the neighbours' states, so their weight in the filled states can be too high.", "These states are calculated without spin–orbit coupling, which would split Ba 5p.", "The remaining notes are on the crystal's structure and ground state.", "Nearly all the compounds of Cm from which the hull is built are copies of like elements' compounds, so a missing competing phase is likelier than usual.", "r²SCAN can choose the wrong magnetic order, or give one to a crystal that really has none."], "caution": "The crystal's structure or ground state is in some doubt; see the notes after the results.", "values": {"filled_shells": {"Ba 5p": {"electrons_per_atom": 6.0, "centre_eV": -12.62, "lower_mark_eV": -13.2, "upper_mark_eV": -11.8}, "Mn 3d": {"electrons_per_atom": 5.4, "centre_eV": -2.59, "lower_mark_eV": -4.2, "upper_mark_eV": -0.5}, "Cm 6d": {"electrons_per_atom": 1.9, "centre_eV": null, "lower_mark_eV": null, "upper_mark_eV": -1.3}, "Cm 5f": {"electrons_per_atom": 7.1, "centre_eV": -2.84, "lower_mark_eV": -3.3, "upper_mark_eV": -2.1}, "S 3p": {"electrons_per_atom": 4.9, "centre_eV": -2.53, "lower_mark_eV": -4.3, "upper_mark_eV": -0.7}}, "shares_within_0.3_eV_of_the_valence_band_top_percent": {"S 3p": 61, "Mn 3d": 25, "Cm 6d": 4, "Cm 5f": 3, "Ba 5d": 2, "the rest": 4}, "shares_within_0.3_eV_of_the_conduction_band_bottom_percent": {"Cm 6d": 44, "Cm 5f": 21, "Mn 3d": 18, "S 3p": 6, "Ba 5d": 5, "the rest": 8}, "shares_of_the_highest_filled_state_percent": {"S 3p": 66, "Mn 3d": 22, "Cm 6d": 4, "Cm 5f": 3, "Ba 5d": 2, "the rest": 3}, "shares_of_the_lowest_empty_state_percent": {"Cm 6d": 61, "Mn 3d": 12, "Cm 5f": 9, "Ba 5d": 6, "S 3p": 3, "the rest": 10}}, "structure": {"cell": {"a": 7.815, "c": 13.701}, "sites": [["Ba", "4a", 0, 0, 0.25], ["Mn", "4b", 0, 0.5, 0.25], ["Cm", "8h", 0.162, 0.662, 0], ["S", "4c", 0, 0, 0], ["S", "16l", 0.1519, 0.6519, 0.3678]], "relaxed_in": "r²SCAN", "starting_structure": "a guess, made by putting other elements into another crystal's structure, with its cell estimated from like compounds, by learned potentials and a fit to DFT's volumes"}, "ground_state": {"method": "r²SCAN", "program": "our DFT code", "energy_above_hull_meV_per_atom": 26, "magnetic_order": "antiferromagnetic"}, "notes_on_the_results": {"notes": ["Part of Cm 6d lies far down, among the s bands, which pull its lower mark down to −12.3 eV, and can pull its centre too, which comes out at −4.37 eV, so neither is given as a value.", "The highest energy at which Ba 5p holds most of the states is −12.66 eV, with no empty range between that and the next filled states.", "The remaining notes are on the crystal's structure and ground state.", "In rougher runs, whose k-points may differ, another magnetic order lies only 2.8 meV per Mn or Cm atom above the one that is given, and has a gap in r²SCAN that is about 0.3 eV narrower.", "Without a U, the gap in r²SCAN of a compound with moments on an open d shell can be several times too narrow."]}, "run_times": {"this_property": ["Our DFT code, r²SCAN single point with density of states, 2 runs (18 atoms, 4×4×4 k-mesh, 8×8×8 k-mesh for the density of states, spin-polarised): 4.0 to 5.6 min each on 16 vCPUs (Intel Xeon).", "Of these, the runs added for the analysis of the shells (methods run: r²SCAN) used 90 vCPU-minutes.", "Of these, the runs added for the analysis of the band edges (methods run: r²SCAN) used 64 vCPU-minutes.", "A calculation may also rest on runs that weren't added for it."]}}